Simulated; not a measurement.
{"formula": "RbCe2SbS8", "space_group": "Cm", "property": "effective masses", "method": {"name": "r²SCAN+rVV10 without spin–orbit coupling or phonons, as the bare bands' conductivity masses, averaged over each edge's carriers at 300 K", "program": "The DFT code and BoltzTraP2 26.3.1"}, "notes": ["A carrier's mass is the harmonic mean over directions.", "The distance to the next band is the least at one k-point, among the states within 0.1 eV of the edge.", "Spin–orbit coupling on its heavy atoms can change the masses markedly.", "Values are capped at 50 mₑ. A heavier mass is only rough, and the interpolation's noise can make it far too light.", "Coordinates of k are in the reciprocal axes of the conventional cell.", "The remaining notes are on the crystal's structure and ground state.", "r²SCAN leaves the 4f electron of trivalent Ce at the Fermi level, which can make an insulator a metal. A partly filled 4f shell has several states in r²SCAN, and a calculation can end in one that is up to 0.1 eV per atom above the lowest.", "Without spin–orbit coupling, a narrow gap in r²SCAN+rVV10 of a compound of Sb, Te, Hg or Tl can be too wide as well as too narrow.", "With spin–orbit coupling a gap in r²SCAN+rVV10 is usually too narrow, so it needn't be nearer the real one than the gap without."], "caution": "Some of these results are doubtful; see the notes after them.", "structure": {"cell": {"a": 8.073, "b": 11.211, "c": 7.159, "beta": 106.63}, "sites": [["Rb", "2a", 0, 0, 0], ["Ce", "4b", 0.1308, 0.2497, 0.5331], ["Sb", "2a", 0.4579, 0, 0.839], ["S", "2a", 0.1622, 0, 0.6198], ["S", "2a", 0.6434, 0, 0.6225], ["S", "4b", 0.3208, 0.167, 0.2809], ["S", "4b", 0.3156, 0.3502, 0.293], ["S", "4b", 0.4487, 0.238, 0.8012]], "relaxed_in": "r²SCAN+rVV10", "starting_structure": "a guess, made by putting other elements into another crystal's structure, and relaxing or resizing it with learned potentials"}, "values": {"electron_mass_mₑ": 25, "electron_masses_by_direction_mₑ": {"along a": 9.4, "normal to the ab plane": "over 50", "along b": "over 50"}, "electron_density_of_states_mass_mₑ": 29, "effective_density_of_conduction_states_at_300_K_per_cm3": 3.9e+21, "conduction_bottom_at": "zone-boundary point k = (0, 1, 0)", "distance_to_the_next_conduction_band_eV": 0.0, "hole_mass_mₑ": 5.5, "hole_masses_by_direction_mₑ": {"at 16° from the normal to the bc plane": 3.9, "along b": 6.3, "at 16° from c": 7.5}, "hole_density_of_states_mass_mₑ": 11, "effective_density_of_valence_states_at_300_K_per_cm3": 8.6e+20, "valence_top_at": "near k = (0.15, 0, 0.24)", "distance_to_the_next_valence_band_eV": 0.05}, "ground_state": {"method": "r²SCAN+rVV10", "program": "dft", "energy_above_hull_meV_per_atom": 4, "magnetic_order": "none"}, "notes_on_the_results": {"notes": ["Electrons, whose edge lies at the zone-boundary point k = (0, 1, 0): 9.43 mₑ along a, 100 normal to the ab plane and 250 along b, with a harmonic mean of 25.1. Their density-of-states mass, with all bands and valleys, is 28.8 mₑ. At the edge's own wavevector, the next band lies 0.04 eV higher. Among the states within 0.1 eV of the edge, that vertical distance falls to zero.", "HSE06 puts the conduction bottom near k = (0.12, 0, 0.2), so the electrons' masses may differ from these.", "The conduction band may be cerium's 4f, which r²SCAN misplaces.", "The remaining notes are on the crystal's structure and ground state.", "Its Ce comes out tetravalent, with no moment, which is doubtful in a compound without N, O, F or Cl: in our tests Ce was trivalent in all 30 such compounds that had a gap and a measured structure, though most of their formulas ask for that. So the real crystal, if it exists, may have moments on Ce, and then a narrower gap or none, whatever the method's usual error."], "on_the_method": {"known_error": "We have no test on bands as narrow as its electrons' and holes', whose masses depend strongly on the functional, and whose real carriers often hop as small polarons."}}, "run_times": {"this_property": ["r²SCAN+rVV10 single point with band energies, 5 runs (12 atoms, 36 k-points): from 13 s (bands at 269 k-points) to 32 s (bands at 280 k-points) on 16 vCPUs, summing to 1.7 min.", "r²SCAN+rVV10 single point with band energies (12 atoms, 36 k-points, bands at 1 k-point): 18 s on 4 vCPUs (Intel Xeon).", "BoltzTraP2, band interpolation and Boltzmann transport (12 atoms, 18 bands, 569 irreducible k-points): 9 s on 4 vCPUs (AMD EPYC).", "Together these used 29 vCPU-minutes."]}}